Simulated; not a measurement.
{"material": "I4/mmm TiH₂(101) on P4₂/nmc HgI₂(001)", "family": "metals on semiconductors and insulators", "design": {"substrate": "HgI2", "film": "TiH2", "fit": 1}, "method": "One abrupt interface between two stoichiometric slabs in vacuum, at 0 K, with the film strained to the substrate. Indices are on the axes of each space group's standard setting. Each crystal was relaxed beforehand in r²SCAN+rVV10 in VASP. The learned potential PET-MAD ranked its faces and endings, and with D3 chose the arrangement, and but for magnetic metals and some other magnets set the film's thinning and inner displacements and each slab's far face, which DFT holds as they are. r²SCAN+rVV10 in our DFT code (PAW, 480 eV, dipole correction) relaxed up to 6 Å on each side of the interface, and the same atoms of each slab alone, for up to three pairs of endings. The values are those of the pair with the highest work of separation less the cost of its two cuts, which is the potential's less what the bare slabs gain in DFT. Band edges are those of the unstrained bulk crystals in HSE06, plus any spin–orbit shift from r²SCAN in VASP, lined up by the atoms' potentials in each slab's middle, and followed to the interface along any field there.", "check_against_measurements": {"summary": "The barriers were compared with published measurements on 249 pairs, whatever face was measured and with a pair's two barriers related by its measured gap, and were 0.45 eV off for electrons and 0.53 for holes (root mean square), with the largest misses on wide gaps. Their differences between two substrates under one metal beat predicting none, though for electrons only narrowly without the gaps of over 5 eV, but those between two metals on one substrate didn't: they were 0.44 eV off against 0.38, though 70% of those measured at 0.2 eV or more had the right sign. The works were compared with those of 62 pairs, mostly from liquid drops on ceramics or glass and then raised by 28% (the median by which the solid metals' calculated surface energies exceed their liquids' measured surface tensions), and were 0.76 J/m² too high on average, most of all on nitrides, SiC and diamond, and their differences were worse than predicting none (1.04 against 0.54 J/m²). The dipole is unchecked. Where two metals' barriers were calculated to differ by 0.65 eV or more, the measured difference was typically a third of that, so a ranking of metals is the calculation's, and may not hold in real contacts. The 25 electron barriers that were calculated at 0.6 eV or less, with 1.5 eV or more for holes, were 0.5 eV too low on average. About a fifth of the library was added after this comparison: most of its magnets, ordered alloys and semimetals, every crystal of over 24 atoms, and those with Pr, Nd or a noble gas. Eleven electron barriers with those metals, seven of them Cr's, were then 0.77 eV off, or 0.43 without Cr on BN, which was 2.2 eV too low. Three more were stopped unfinished.", "properties": {"electron barrier": {"bar": "missed, with an error in a change of substrate of 0.63 eV, against a bar of 0.40 and 1.31 for predicting no change", "least_change_taken_as_resolved": "0.65 eV"}, "hole barrier": {"bar": "missed, with an error in a change of substrate of 0.80 eV, against a bar of 0.40 and 1.71 for predicting no change", "least_change_taken_as_resolved": "0.8 eV"}}, "failed": {"a barrier's change between two metals on one substrate": "an error of 0.44 eV, against a bar of 0.40 and 0.38 for predicting no change", "work of separation": "an error in a change of 1.04 J/m², against a bar of 0.45 and 0.54 for predicting no change"}}, "known_limit": "Against measurements of liquid metals on crystals with a gap, this method's works of separation did worse than predicting no change. They are those of ideal, clean faces, and can be many times the measured ones, above all on diamond, SiC and nitrides.", "warnings": ["Nothing tests how far the two crystals would react in time, or whether this interface could be grown. Other faces, endings or oxygen contents can give very different values."], "caution": "Some of these results are doubtful; see the notes after them.", "substrate": {"formula": "HgI2", "space_group": "P4_2/nmc", "lattice_lengths_A": [4.403, 4.403, 12.571], "face": "(001)", "cells_in_the_ending": 1, "outer_planes_before_relaxing": "I, Hg at 1.8 Å", "on_the_relaxed_bare_face": "each element's outermost atom lies at a depth of 0.0 Å for I and 1.8 Å for Hg", "hse06_gap_eV": 1.77, "r2scan_rvv10_gap_without_spin_orbit_coupling_eV": 1.47, "spin_orbit_coupling_included": true, "bare_ionisation_energy_eV": 6.24, "bare_electron_affinity_eV": 4.47}, "film": {"formula": "TiH2", "space_group": "I4/mmm", "lattice_lengths_A": [3.194, 3.194, 4.168], "face": "(101)", "cells_in_the_ending": 1, "outer_planes_before_relaxing": "H, Ti at 0.6 Å, H at 1.3 Å, H at 2.5 Å", "on_the_relaxed_bare_face": "each element's outermost atom lies at a depth of 0.0 Å for H and 0.9 Å for Ti", "note": "The lattice lengths are the unstrained crystal's, and the bare levels the strained film's.", "bare_work_function_eV": 4.26}, "fit": "12 cells of TiH₂(101) on 5 of HgI₂(001), with [010] along [110], in 96.9 Å² and 204 atoms; the film is strained by −1.2% and −2.5% in the plane and +1.7% along its normal", "values": {"electron_barrier_eV": 0.11, "hole_barrier_eV": 1.66, "work_of_separation_J_per_m2": 0.28, "shortest_distance_across_A": 2.89, "interface_dipole_eV": -0.33}, "standard_errors": {"electron_barrier_eV": 0.2, "hole_barrier_eV": 0.2, "interface_dipole_eV": 0.2}, "definitions": {"electron_barrier_eV": "The substrate's conduction edge less the Fermi level.", "hole_barrier_eV": "The Fermi level less the substrate's valence edge.", "work_of_separation_J_per_m2": "The energy to part the interface into two relaxed slabs, with the film still strained.", "shortest_distance_across_A": "The shortest distance between an atom of the substrate and one of the film.", "interface_dipole_eV": "How far joining raises the film's levels against the substrate's, from where a common vacuum level puts them.", "standard_errors": "Rough allowances for tied endings, a field in a slab, charge in r²SCAN's bands or a semimetal's gap on the k-mesh. They aren't statistical, and leave out the method's own error."}, "search": ["the learned potential PET-MAD, with D3's dispersion, relaxed 32 placings, and has a work of separation of 0.31 J/m² for this one", "HgI₂ ends, before relaxing and in one cell of its face, in I, Hg at 1.8 Å", "TiH₂ ends, before relaxing and in one cell of its face, in H, Ti at 0.6 Å, H at 1.3 Å, H at 2.5 Å"], "other_endings": [], "bonding": "shortest distance across 2.89 Å (H–I, the film's atom first); contacts within 1.17 times their covalent radii and 0.7 Å of both atoms' shortest: Ti–I 2.1 per nm² at 3.37–3.40 Å", "structure": {"cell_A": [[4.403, 4.403, 0.0], [-13.208, 8.805, 0.0], [0.0, 0.0, 48.0]], "symbols": "I Hg I I Hg I I Hg I I Hg I I Hg I I Hg I I Hg I I Hg I I Hg I I Hg I I Hg I I Hg I I Hg I I Hg I I Hg I I Hg I I Hg I I Hg I I Hg I I Hg I H Ti H H Ti H H Ti H H Ti H H Ti H H Ti H H Ti H H Ti H H Ti H H Ti H H Ti H H Ti H H Ti H H Ti H H Ti H H Ti H H Ti H H Ti H H Ti H H Ti H H Ti H H Ti H H Ti H H Ti H H Ti H H Ti H H Ti H H Ti H H Ti H H Ti H H Ti H H Ti H H Ti H H Ti H H Ti H H Ti H H Ti H H Ti H H Ti H H Ti H H Ti H H Ti H H Ti H H Ti H H Ti H H Ti H H Ti H H Ti H", "substrate_atoms": 60, "positions_from_the_learned_potential_A": [[-6.59, 8.8, 6.91], [-8.79, 8.8, 8.69], [-8.79, 11.0, 10.45], [-6.6, 8.81, 13.1], [-6.6, 11.01, 14.87], [-8.81, 11.01, 16.64], [-6.6, 8.81, 19.38], [-8.81, 8.81, 21.15], [-8.81, 11.01, 22.92], [-6.63, 8.75, 25.55], [-6.56, 10.89, 27.27], [-8.71, 11.26, 29.09], [-2.19, 4.4, 6.91], [-4.39, 4.4, 8.69], [-4.39, 6.6, 10.45], [-2.2, 4.4, 13.1], [-2.2, 6.6, 14.87], [-4.4, 6.6, 16.64], [-2.2, 4.4, 19.38], [-4.4, 4.4, 21.15], [-4.4, 6.6, 22.92], [-2.15, 4.34, 25.53], [-2.19, 6.51, 27.23], [-4.37, 6.87, 29.04], [-6.59, 4.4, 6.91], [-4.39, 8.8, 8.69], [-8.79, 6.6, 10.45], [-2.2, 8.81, 13.1], [-6.6, 6.6, 14.87], [-8.81, 6.6, 16.64], [-2.2, 8.81, 19.38], [-4.4, 8.81, 21.15], [-8.81, 6.6, 22.92], [-2.24, 8.8, 25.54], [-6.59, 6.5, 27.32], [-8.81, 6.86, 29.12], [-10.99, 8.8, 6.91], [-13.19, 8.8, 8.69], [0.01, 2.2, 10.45], [-11.01, 8.81, 13.1], [2.2, 2.2, 14.87], [-0.0, 2.2, 16.64], [-11.01, 8.81, 19.38], [0.0, 0.0, 21.15], [-0.0, 2.2, 22.92], [-10.97, 8.78, 25.58], [-10.98, 10.88, 27.38], [-0.01, 2.37, 29.13], [2.22, 4.4, 6.91], [0.01, 4.4, 8.69], [0.01, 6.6, 10.45], [2.2, 4.4, 13.1], [-2.2, 2.2, 14.87], [0.0, 6.6, 16.64], [2.2, 4.4, 19.38], [-0.0, 4.4, 21.15], [0.0, 6.6, 22.92], [2.25, 4.31, 25.59], [-2.19, 2.09, 27.27], [0.0, 6.89, 28.99], [-8.59, 10.3, 41.09], [-7.36, 9.07, 40.28], [-9.78, 11.49, 39.65], [-7.3, 9.01, 38.43], [-9.72, 11.43, 37.74], [-8.47, 10.18, 37.08], [-9.68, 11.36, 35.84], [-8.43, 10.12, 35.18], [-7.19, 8.87, 34.49], [-8.4, 10.08, 33.26], [-10.1, 9.56, 32.65], [-9.65, 11.27, 31.92], [-1.99, 5.9, 41.09], [-0.76, 4.67, 40.28], [-3.18, 7.09, 39.65], [-0.7, 4.61, 38.43], [-3.12, 7.03, 37.74], [-1.87, 5.78, 37.08], [-3.07, 6.96, 35.84], [-1.83, 5.71, 35.19], [-0.58, 4.46, 34.51], [-1.81, 5.67, 33.29], [-3.49, 5.16, 32.63], [-2.95, 6.85, 31.86], [0.95, 5.17, 41.09], [2.18, 3.93, 40.28], [-0.24, 6.35, 39.65], [2.24, 3.87, 38.43], [-0.18, 6.29, 37.74], [1.07, 5.04, 37.08], [-0.14, 6.22, 35.84], [1.11, 4.98, 35.2], [2.36, 3.73, 34.52], [1.13, 4.95, 33.3], [-0.56, 4.42, 32.67], [-0.06, 6.1, 31.93], [3.88, 4.43, 41.09], [-8.09, 12.0, 40.28], [-1.71, 1.22, 39.65], [-8.04, 11.94, 38.43], [-1.65, 1.16, 37.74], [4.0, 4.31, 37.08], [-1.59, 1.08, 35.84], [4.06, 4.24, 35.17], [-7.91, 11.8, 34.43], [4.09, 4.22, 33.25], [2.38, 3.7, 32.69], [2.84, 5.37, 31.84], [-10.79, 8.1, 41.09], [-9.56, 6.87, 40.28], [-11.98, 9.29, 39.65], [-9.5, 6.81, 38.43], [-11.92, 9.23, 37.74], [-10.67, 7.98, 37.08], [-11.86, 9.14, 35.84], [-10.62, 7.9, 35.16], [-9.38, 6.66, 34.42], [-10.6, 7.85, 33.23], [-7.9, 11.76, 32.55], [-11.77, 9.07, 31.82], [-5.66, 9.57, 41.09], [-4.42, 8.34, 40.28], [-6.85, 10.75, 39.65], [-4.37, 8.28, 38.43], [-6.79, 10.7, 37.74], [-5.54, 9.44, 37.08], [-6.74, 10.62, 35.84], [-5.49, 9.39, 35.16], [-4.25, 8.14, 34.46], [-5.45, 9.35, 33.24], [-7.15, 8.83, 32.64], [-6.67, 10.5, 31.81], [-2.72, 8.83, 41.09], [-1.49, 7.6, 40.28], [-8.31, 5.62, 39.65], [-1.43, 7.54, 38.43], [-8.25, 5.56, 37.74], [-2.6, 8.71, 37.08], [-8.21, 5.5, 35.84], [-2.56, 8.65, 35.19], [-1.32, 7.4, 34.5], [-2.53, 8.6, 33.28], [-4.22, 8.08, 32.6], [-3.67, 9.76, 31.85], [-4.19, 3.7, 41.09], [-2.96, 2.46, 40.28], [-5.38, 4.88, 39.65], [-2.9, 2.41, 38.43], [-5.32, 4.83, 37.74], [-4.07, 3.57, 37.08], [-5.27, 4.76, 35.84], [-4.02, 3.51, 35.19], [-2.77, 2.26, 34.49], [-4.0, 3.47, 33.28], [-1.28, 7.35, 32.64], [-5.19, 4.65, 31.86], [-1.25, 2.96, 41.09], [-0.02, 1.73, 40.28], [-2.44, 4.15, 39.65], [0.03, 1.67, 38.43], [-2.38, 4.09, 37.74], [-1.13, 2.84, 37.08], [-2.33, 4.01, 35.84], [-1.08, 2.76, 35.18], [0.16, 1.52, 34.43], [-1.07, 2.72, 33.26], [-2.77, 2.23, 32.63], [-2.25, 3.93, 31.85], [1.68, 2.23, 41.09], [-10.29, 9.8, 40.28], [0.49, 3.42, 39.65], [-10.24, 9.74, 38.43], [0.55, 3.36, 37.74], [1.8, 2.11, 37.08], [0.6, 3.29, 35.84], [1.84, 2.03, 35.18], [-10.12, 9.59, 34.49], [1.84, 2.0, 33.27], [0.17, 1.5, 32.54], [0.71, 3.24, 31.91], [-7.86, 7.37, 41.09], [-6.63, 6.13, 40.28], [-9.05, 8.55, 39.65], [-6.57, 6.07, 38.43], [-8.99, 8.49, 37.74], [-7.74, 7.24, 37.08], [-8.95, 8.43, 35.84], [-7.71, 7.19, 35.17], [-6.46, 5.93, 34.5], [-7.68, 7.13, 33.25], [-9.35, 6.63, 32.52], [-8.85, 8.38, 31.86], [-4.92, 6.63, 41.09], [-3.69, 5.4, 40.28], [-6.11, 7.82, 39.65], [-3.63, 5.34, 38.43], [-6.05, 7.76, 37.74], [-4.8, 6.51, 37.08], [-6.01, 7.7, 35.84], [-4.76, 6.45, 35.18], [-3.51, 5.19, 34.49], [-4.73, 6.4, 33.26], [-6.42, 5.89, 32.66], [-5.94, 7.58, 31.85]], "relaxed_positions_A": [[-6.59, 8.8, 6.91], [-8.79, 8.8, 8.69], [-8.79, 11.0, 10.45], [-6.6, 8.81, 13.1], [-6.6, 11.01, 14.87], [-8.81, 11.01, 16.64], [-6.6, 8.81, 19.38], [-8.81, 8.81, 21.15], [-8.81, 11.01, 22.92], [-6.61, 8.75, 25.59], [-6.56, 10.95, 27.28], [-8.71, 11.16, 29.14], [-2.19, 4.4, 6.91], [-4.39, 4.4, 8.69], [-4.39, 6.6, 10.45], [-2.2, 4.4, 13.1], [-2.2, 6.6, 14.87], [-4.4, 6.6, 16.64], [-2.2, 4.4, 19.38], [-4.4, 4.4, 21.15], [-4.4, 6.6, 22.92], [-2.16, 4.36, 25.57], [-2.22, 6.56, 27.27], [-4.35, 6.76, 29.18], [-6.59, 4.4, 6.91], [-4.39, 8.8, 8.69], [-8.79, 6.6, 10.45], [-2.2, 8.81, 13.1], [-6.6, 6.6, 14.87], [-8.81, 6.6, 16.64], [-2.2, 8.81, 19.38], [-4.4, 8.81, 21.15], [-8.81, 6.6, 22.92], [-2.24, 8.85, 25.58], [-6.58, 6.55, 27.42], [-8.85, 6.8, 29.18], [-10.99, 8.8, 6.91], [-13.19, 8.8, 8.69], [0.01, 2.2, 10.45], [-11.01, 8.81, 13.1], [2.2, 2.2, 14.87], [0.0, 2.2, 16.64], [-11.01, 8.81, 19.38], [0.0, 0.0, 21.15], [0.0, 2.2, 22.92], [-10.97, 8.82, 25.57], [-11.0, 10.92, 27.43], [-0.0, 2.29, 29.23], [2.22, 4.4, 6.91], [0.01, 4.4, 8.69], [0.01, 6.6, 10.45], [2.2, 4.4, 13.1], [-2.2, 2.2, 14.87], [0.0, 6.6, 16.64], [2.2, 4.4, 19.38], [0.0, 4.4, 21.15], [0.0, 6.6, 22.92], [2.23, 4.35, 25.62], [-2.16, 2.13, 27.35], [-0.02, 6.86, 29.06], [-8.61, 10.3, 41.15], [-7.38, 9.07, 40.34], [-9.8, 11.49, 39.72], [-7.32, 9.01, 38.5], [-9.74, 11.43, 37.8], [-8.49, 10.18, 37.14], [-9.68, 11.37, 35.88], [-8.43, 10.12, 35.2], [-7.19, 8.87, 34.5], [-8.4, 10.08, 33.24], [-10.1, 9.56, 32.62], [-9.64, 11.26, 31.87], [-2.01, 5.9, 41.15], [-0.77, 4.67, 40.34], [-3.19, 7.09, 39.72], [-0.72, 4.61, 38.5], [-3.14, 7.03, 37.8], [-1.88, 5.78, 37.14], [-3.08, 6.96, 35.88], [-1.83, 5.71, 35.21], [-0.59, 4.46, 34.52], [-1.8, 5.67, 33.27], [-3.48, 5.16, 32.6], [-2.94, 6.85, 31.82], [0.93, 5.17, 41.15], [2.16, 3.93, 40.34], [-0.26, 6.35, 39.72], [2.22, 3.88, 38.5], [-0.2, 6.3, 37.8], [1.05, 5.04, 37.14], [-0.15, 6.23, 35.88], [1.11, 4.98, 35.22], [2.35, 3.73, 34.53], [1.13, 4.94, 33.29], [-0.56, 4.42, 32.64], [-0.04, 6.09, 31.88], [3.86, 4.43, 41.15], [-8.11, 12.01, 40.34], [-1.73, 1.22, 39.72], [-8.05, 11.95, 38.5], [-1.67, 1.16, 37.8], [3.99, 4.31, 37.14], [-1.6, 1.09, 35.88], [4.05, 4.24, 35.2], [-7.92, 11.8, 34.47], [4.09, 4.22, 33.23], [2.38, 3.7, 32.66], [2.84, 5.37, 31.78], [-10.81, 8.1, 41.15], [-9.58, 6.87, 40.34], [-12.0, 9.29, 39.72], [-9.52, 6.81, 38.5], [-11.94, 9.23, 37.8], [-10.69, 7.98, 37.14], [-11.88, 9.15, 35.88], [-10.63, 7.9, 35.19], [-9.39, 6.66, 34.46], [-10.6, 7.85, 33.22], [-7.89, 11.76, 32.55], [-11.77, 9.06, 31.73], [-5.67, 9.57, 41.15], [-4.44, 8.34, 40.34], [-6.86, 10.76, 39.72], [-4.39, 8.28, 38.5], [-6.8, 10.7, 37.8], [-5.55, 9.45, 37.14], [-6.75, 10.63, 35.88], [-5.5, 9.38, 35.19], [-4.25, 8.13, 34.49], [-5.45, 9.35, 33.23], [-7.15, 8.83, 32.62], [-6.66, 10.5, 31.75], [-2.74, 8.84, 41.15], [-1.51, 7.6, 40.34], [-8.33, 5.62, 39.72], [-1.45, 7.54, 38.5], [-8.27, 5.56, 37.8], [-2.62, 8.71, 37.14], [-8.22, 5.5, 35.88], [-2.57, 8.65, 35.21], [-1.32, 7.4, 34.51], [-2.53, 8.59, 33.26], [-4.21, 8.08, 32.58], [-3.67, 9.75, 31.79], [-4.21, 3.7, 41.15], [-2.97, 2.47, 40.34], [-5.4, 4.89, 39.72], [-2.92, 2.41, 38.5], [-5.34, 4.83, 37.8], [-4.09, 3.58, 37.14], [-5.28, 4.76, 35.88], [-4.03, 3.51, 35.21], [-2.78, 2.26, 34.51], [-3.99, 3.48, 33.26], [-1.27, 7.35, 32.62], [-5.19, 4.64, 31.79], [-1.27, 2.97, 41.15], [-0.04, 1.73, 40.34], [-2.46, 4.15, 39.72], [0.02, 1.67, 38.5], [-2.4, 4.09, 37.8], [-1.15, 2.84, 37.14], [-2.34, 4.02, 35.88], [-1.09, 2.77, 35.21], [0.15, 1.53, 34.47], [-1.06, 2.72, 33.25], [-2.75, 2.22, 32.62], [-2.25, 3.93, 31.77], [1.66, 2.23, 41.15], [-10.31, 9.8, 40.34], [0.48, 3.42, 39.72], [-10.26, 9.75, 38.5], [0.53, 3.36, 37.8], [1.78, 2.11, 37.14], [0.59, 3.29, 35.88], [1.83, 2.04, 35.21], [-10.13, 9.6, 34.5], [1.85, 2.0, 33.26], [0.18, 1.5, 32.53], [0.72, 3.24, 31.86], [-7.88, 7.37, 41.15], [-6.64, 6.14, 40.34], [-9.06, 8.56, 39.72], [-6.59, 6.08, 38.5], [-9.01, 8.5, 37.8], [-7.75, 7.24, 37.14], [-8.95, 8.43, 35.88], [-7.71, 7.18, 35.2], [-6.46, 5.93, 34.5], [-7.67, 7.13, 33.24], [-9.34, 6.62, 32.51], [-8.84, 8.37, 31.81], [-4.94, 6.63, 41.15], [-3.71, 5.4, 40.34], [-6.13, 7.82, 39.72], [-3.65, 5.34, 38.5], [-6.07, 7.76, 37.8], [-4.82, 6.51, 37.14], [-6.02, 7.7, 35.88], [-4.77, 6.45, 35.2], [-3.52, 5.2, 34.5], [-4.73, 6.4, 33.24], [-6.42, 5.88, 32.62], [-5.94, 7.59, 31.79]], "largest_force_eV_per_A": 0.043}, "notes_on_the_results": {"warnings": ["The Fermi level has reached r²SCAN's own conduction band, whose carriers hold it back, so the barriers are less sure. The edges are read just behind the relaxed atoms."]}, "run_times": ["structure search with the learned potential PET-MAD and D3 (204 atoms): 443 s on 16 vCPUs (AMD EPYC).", "r²SCAN+rVV10 potentials and edges of a bulk crystal in our DFT code (6 atoms): 5 s on 16 vCPUs (AMD EPYC).", "HSE06 band edges of a bulk crystal in our DFT code (6 atoms): 13 s on 16 vCPUs (AMD EPYC).", "r²SCAN+rVV10 relaxation of a slab in our DFT code, 3 runs (60 to 204 atoms): 151 to 1,558 s each on 16 vCPUs (Intel Xeon).", "r²SCAN+rVV10 single point of a slab in our DFT code, 3 runs (60 to 204 atoms): 66 to 835 s each on 16 vCPUs (Intel Xeon)."]}